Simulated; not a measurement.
{"material": "Fm-3m TaC(100) on 6H SiC(10-10)", "family": "metals on semiconductors and insulators", "design": {"substrate": "SiC 6H", "film": "TaC", "fit": 1}, "method": "One abrupt interface between two stoichiometric slabs in vacuum, at 0 K, with the film strained to the substrate. Indices are on the axes of each space group's standard setting. Each crystal was relaxed beforehand in r²SCAN+rVV10 in VASP. The learned potential PET-MAD ranked its faces and endings, and with D3 chose the arrangement, and but for magnetic metals and some other magnets set the film's thinning and inner displacements and each slab's far face, which DFT holds as they are. r²SCAN+rVV10 in our DFT code (PAW, 480 eV, dipole correction) relaxed up to 6 Å on each side of the interface, and the same atoms of each slab alone, for up to three pairs of endings. The values are those of the pair with the highest work of separation less the cost of its two cuts, which is the potential's less what the bare slabs gain in DFT. Band edges are those of the unstrained bulk crystals in HSE06, plus any spin–orbit shift from r²SCAN in VASP, lined up by the atoms' potentials in each slab's middle, and followed to the interface along any field there.", "check_against_measurements": {"summary": "The barriers were compared with published measurements on 249 pairs, whatever face was measured and with a pair's two barriers related by its measured gap, and were 0.45 eV off for electrons and 0.53 for holes (root mean square), with the largest misses on wide gaps. Their differences between two substrates under one metal beat predicting none, though for electrons only narrowly without the gaps of over 5 eV, but those between two metals on one substrate didn't: they were 0.44 eV off against 0.38, though 70% of those measured at 0.2 eV or more had the right sign. The works were compared with those of 62 pairs, mostly from liquid drops on ceramics or glass and then raised by 28% (the median by which the solid metals' calculated surface energies exceed their liquids' measured surface tensions), and were 0.76 J/m² too high on average, most of all on nitrides, SiC and diamond, and their differences were worse than predicting none (1.04 against 0.54 J/m²). The dipole is unchecked. Where two metals' barriers were calculated to differ by 0.65 eV or more, the measured difference was typically a third of that, so a ranking of metals is the calculation's, and may not hold in real contacts. The 25 electron barriers that were calculated at 0.6 eV or less, with 1.5 eV or more for holes, were 0.5 eV too low on average. About a fifth of the library was added after this comparison: most of its magnets, ordered alloys and semimetals, every crystal of over 24 atoms, and those with Pr, Nd or a noble gas. Eleven electron barriers with those metals, seven of them Cr's, were then 0.77 eV off, or 0.43 without Cr on BN, which was 2.2 eV too low. Three more were stopped unfinished.", "properties": {"electron barrier": {"bar": "missed, with an error in a change of substrate of 0.63 eV, against a bar of 0.40 and 1.31 for predicting no change", "least_change_taken_as_resolved": "0.65 eV"}, "hole barrier": {"bar": "missed, with an error in a change of substrate of 0.80 eV, against a bar of 0.40 and 1.71 for predicting no change", "least_change_taken_as_resolved": "0.8 eV"}}, "failed": {"a barrier's change between two metals on one substrate": "an error of 0.44 eV, against a bar of 0.40 and 0.38 for predicting no change", "work of separation": "an error in a change of 1.04 J/m², against a bar of 0.45 and 0.54 for predicting no change"}}, "warnings": ["Nothing tests how far the two crystals would react in time, or whether this interface could be grown. Other faces, endings or oxygen contents can give very different values."], "caution": "Some of these results are doubtful; see the notes after them.", "substrate": {"formula": "SiC", "space_group": "P6_3mc (6H)", "lattice_lengths_A": [3.074, 3.074, 15.086], "face": "(10-10)", "cells_in_the_ending": 1, "outer_planes_before_relaxing": "SiC, Si₂C₂ at 0.9 Å, Si₂C₂ at 1.8 Å, Si₂C₂ at 2.7 Å (the cut goes through a plane of Si₂C₂, and leaves it partly filled, with SiC)", "on_the_relaxed_bare_face": "each element's outermost atom lies at a depth of 0.0 Å for C and 0.0 Å for Si", "hse06_gap_eV": 2.91, "r2scan_rvv10_gap_without_spin_orbit_coupling_eV": 2.36, "spin_orbit_coupling_included": false, "bare_ionisation_energy_eV": 6.39, "bare_electron_affinity_eV": 3.47}, "film": {"formula": "TaC", "space_group": "Fm-3m", "lattice_lengths_A": [4.455, 4.455, 4.455], "face": "(100)", "cells_in_the_ending": 1, "outer_planes_before_relaxing": "TaC, TaC at 2.2 Å", "on_the_relaxed_bare_face": "each element's outermost atom lies at a depth of 0.0 Å for C and 0.2 Å for Ta", "note": "The lattice lengths are the unstrained crystal's, and the bare levels the strained film's.", "bare_work_function_eV": 3.64}, "fit": "5 cells of TaC(100) on 1 of SiC(10-10), with [011] along [1-210], in 46.4 Å² and 144 atoms; the film is strained by −2.4% and −4.2% in the plane and +0.9% along its normal", "values": {"electron_barrier_eV": 1.59, "hole_barrier_eV": 1.32, "shortest_distance_across_A": 1.91}, "standard_errors": {}, "definitions": {"electron_barrier_eV": "The substrate's conduction edge less the Fermi level.", "hole_barrier_eV": "The Fermi level less the substrate's valence edge.", "shortest_distance_across_A": "The shortest distance between an atom of the substrate and one of the film."}, "search": ["the learned potential PET-MAD, with D3's dispersion, relaxed 30 placings of 3 pairs of endings, and has a work of separation of 2.31 J/m² for this one", "SiC ends, before relaxing and in one cell of its face, in SiC, Si₂C₂ at 0.9 Å, Si₂C₂ at 1.8 Å, Si₂C₂ at 2.7 Å (the cut goes through a plane of Si₂C₂, and leaves it partly filled, with SiC)", "TaC ends, before relaxing and in one cell of its face, in TaC, TaC at 2.2 Å"], "bonding": "shortest distance across 1.91 Å (C–Si, the film's atom first); contacts within 1.17 times their covalent radii and 0.7 Å of both atoms' shortest: C–Si 2.2 per nm² at 1.91 Å, Ta–C 6.5 per nm² at 2.16–2.40 Å, Ta–Si 8.6 per nm² at 2.69–3.16 Å", "structure": {"cell_A": [[3.074, 0.0, 0.0], [0.0, 15.086, 0.0], [0.0, 0.0, 44.8]], "symbols": "Si C Si Si C C Si Si C C Si Si C C Si Si C C Si Si C C Si Si C C Si Si C C Si Si C C Si Si C C Si Si C C Si Si C C Si Si C C Si Si C C Si Si C C Si Si C C Si Si C C Si Si C C Si Si C C Si Si C C Si Si C C Si C Ta C Ta C Ta C Ta C Ta C Ta C Ta C Ta C Ta C Ta C Ta C Ta C Ta C Ta C Ta C Ta C Ta C Ta C Ta C Ta C Ta C Ta C Ta C Ta C Ta C Ta C Ta C Ta C Ta C Ta C", "substrate_atoms": 84, "positions_from_the_learned_potential_A": [[1.54, 0.1, 6.76], [1.54, 1.81, 6.69], [3.07, 12.49, 7.44], [0.0, 2.55, 7.33], [0.0, 14.34, 7.34], [3.07, 4.35, 7.57], [1.54, 5.1, 8.18], [1.53, 10.03, 8.45], [1.53, 6.9, 8.44], [1.54, 11.89, 8.31], [0.0, 0.03, 9.23], [3.07, 7.5, 9.15], [3.07, 9.42, 9.23], [0.0, 1.88, 9.22], [1.54, 12.57, 10.11], [1.54, 2.53, 10.07], [1.54, 14.43, 10.07], [1.54, 4.4, 10.1], [3.07, 5.03, 10.96], [3.07, 10.05, 11.02], [3.07, 6.92, 11.0], [3.07, 11.93, 10.97], [1.54, 0.02, 11.87], [1.54, 7.52, 11.86], [1.54, 9.43, 11.87], [1.54, 1.89, 11.87], [3.07, 12.57, 12.75], [3.07, 2.52, 12.75], [3.07, 14.46, 12.75], [3.07, 4.41, 12.75], [1.54, 5.03, 13.64], [1.54, 10.06, 13.64], [1.54, 6.92, 13.64], [1.54, 11.95, 13.64], [0.0, 0.0, 14.53], [0.0, 7.55, 14.53], [0.0, 9.44, 14.53], [0.0, 1.9, 14.53], [1.54, 12.57, 15.42], [1.54, 2.52, 15.42], [1.54, 14.46, 15.42], [1.54, 4.41, 15.42], [0.0, 5.03, 16.3], [0.0, 10.06, 16.3], [0.0, 6.92, 16.3], [0.0, 11.95, 16.3], [1.54, 0.0, 17.19], [1.54, 7.55, 17.19], [1.54, 9.44, 17.19], [1.54, 1.9, 17.19], [3.07, 12.57, 18.08], [3.07, 2.52, 18.08], [3.07, 14.46, 18.08], [3.07, 4.41, 18.08], [1.54, 5.03, 18.97], [1.54, 10.06, 18.97], [1.54, 6.92, 18.97], [1.54, 11.95, 18.97], [0.0, 15.07, 19.92], [0.0, 7.56, 19.78], [3.07, 9.44, 19.79], [3.07, 1.88, 19.88], [1.54, 12.59, 20.78], [1.54, 2.48, 20.8], [1.54, 14.47, 20.84], [1.54, 4.37, 20.73], [3.07, 5.0, 21.59], [3.07, 10.08, 21.54], [0.0, 6.88, 21.49], [3.07, 11.95, 21.67], [1.54, 15.06, 22.75], [1.54, 7.53, 22.29], [1.54, 9.4, 22.33], [1.54, 1.87, 22.63], [3.07, 12.62, 23.49], [0.0, 2.51, 23.51], [0.0, 14.46, 23.63], [0.0, 4.38, 23.37], [1.54, 4.98, 24.25], [1.54, 9.97, 24.1], [1.54, 6.82, 23.99], [1.54, 11.82, 24.35], [0.0, 7.47, 24.76], [3.07, 9.28, 24.81], [1.53, 10.49, 37.85], [3.07, 8.98, 38.11], [3.07, 11.99, 35.68], [1.53, 10.49, 35.77], [1.53, 10.48, 33.49], [3.07, 11.99, 33.49], [3.07, 12.04, 31.29], [1.53, 10.51, 31.31], [1.53, 10.53, 29.1], [3.07, 12.01, 28.97], [3.07, 11.89, 26.23], [1.53, 10.51, 26.92], [1.53, 7.47, 37.85], [3.07, 5.96, 38.11], [3.07, 8.98, 35.68], [1.53, 7.47, 35.77], [1.53, 7.47, 33.49], [3.07, 8.98, 33.49], [3.07, 9.0, 31.29], [1.53, 7.47, 31.32], [1.53, 7.45, 29.12], [3.07, 8.99, 29.12], [3.07, 8.98, 26.97], [1.53, 7.44, 26.85], [1.53, 4.45, 37.85], [3.07, 2.95, 38.11], [3.07, 5.96, 35.68], [1.53, 4.45, 35.77], [1.53, 4.45, 33.49], [3.07, 5.96, 33.49], [3.07, 5.95, 31.23], [1.53, 4.43, 31.28], [1.53, 4.41, 29.11], [3.07, 5.92, 29.04], [3.07, 5.92, 26.94], [1.53, 4.5, 26.1], [1.53, 1.44, 37.85], [3.07, 15.01, 38.11], [3.07, 2.94, 35.68], [1.53, 1.43, 35.77], [1.53, 1.43, 33.49], [3.07, 2.94, 33.49], [3.07, 2.9, 31.13], [1.53, 1.42, 31.17], [1.53, 1.44, 28.82], [3.07, 2.96, 28.75], [3.07, 2.9, 26.52], [1.54, 1.39, 26.46], [1.53, 13.51, 37.85], [3.07, 12.0, 38.11], [3.07, 15.01, 35.68], [1.53, 13.5, 35.77], [1.53, 13.5, 33.49], [3.07, 15.01, 33.49], [3.07, 15.02, 31.1], [1.53, 13.52, 31.2], [1.53, 13.5, 28.89], [3.07, 15.01, 28.74], [3.07, 14.94, 26.47], [1.54, 13.42, 26.63]], "relaxed_positions_A": [[1.54, 0.1, 6.76], [1.54, 1.81, 6.69], [3.07, 12.49, 7.44], [0.0, 2.55, 7.33], [0.0, 14.34, 7.34], [3.07, 4.35, 7.57], [1.54, 5.1, 8.18], [1.53, 10.03, 8.45], [1.53, 6.9, 8.44], [1.54, 11.89, 8.31], [0.0, 0.03, 9.23], [3.07, 7.5, 9.15], [3.07, 9.42, 9.23], [0.0, 1.88, 9.22], [1.54, 12.57, 10.11], [1.54, 2.53, 10.07], [1.54, 14.43, 10.07], [1.54, 4.4, 10.1], [3.07, 5.03, 10.96], [3.07, 10.05, 11.02], [3.07, 6.92, 11.0], [3.07, 11.93, 10.97], [1.54, 0.02, 11.87], [1.54, 7.52, 11.86], [1.54, 9.43, 11.87], [1.54, 1.89, 11.87], [3.07, 12.57, 12.75], [3.07, 2.52, 12.75], [3.07, 14.46, 12.75], [3.07, 4.41, 12.75], [1.54, 5.03, 13.64], [1.54, 10.06, 13.64], [1.54, 6.92, 13.64], [1.54, 11.95, 13.64], [0.0, 0.0, 14.53], [0.0, 7.55, 14.53], [0.0, 9.44, 14.53], [0.0, 1.9, 14.53], [1.54, 12.57, 15.42], [1.54, 2.52, 15.42], [1.54, 14.46, 15.42], [1.54, 4.41, 15.42], [0.0, 5.03, 16.3], [0.0, 10.06, 16.3], [0.0, 6.92, 16.3], [0.0, 11.95, 16.3], [1.54, 0.0, 17.19], [1.54, 7.55, 17.19], [1.54, 9.44, 17.19], [1.54, 1.9, 17.19], [3.07, 12.57, 18.08], [3.07, 2.52, 18.08], [3.07, 14.46, 18.08], [3.07, 4.41, 18.08], [1.54, 5.03, 18.97], [1.54, 10.06, 18.97], [1.54, 6.92, 18.97], [1.54, 11.95, 18.97], [-0.0, 15.08, 19.92], [0.0, 7.55, 19.79], [3.07, 9.44, 19.79], [3.07, 1.88, 19.89], [1.54, 12.6, 20.77], [1.54, 2.49, 20.81], [1.54, 14.47, 20.84], [1.54, 4.37, 20.74], [3.07, 5.0, 21.6], [3.07, 10.08, 21.53], [0.0, 6.88, 21.5], [3.07, 11.95, 21.66], [1.54, 15.06, 22.76], [1.54, 7.54, 22.3], [1.54, 9.41, 22.33], [1.54, 1.86, 22.65], [3.07, 12.61, 23.47], [-0.0, 2.52, 23.53], [0.0, 14.44, 23.63], [-0.0, 4.39, 23.38], [1.54, 5.0, 24.24], [1.54, 9.98, 24.08], [1.54, 6.84, 24.01], [1.54, 11.83, 24.36], [-0.0, 7.49, 24.76], [3.07, 9.3, 24.81], [1.54, 10.51, 37.9], [3.08, 9.0, 38.16], [3.07, 12.01, 35.74], [1.53, 10.51, 35.82], [1.54, 10.5, 33.54], [3.07, 12.01, 33.54], [3.07, 12.04, 31.29], [1.54, 10.52, 31.36], [1.54, 10.56, 29.14], [3.07, 12.03, 28.98], [3.07, 11.95, 26.2], [1.54, 10.57, 26.97], [1.54, 7.49, 37.9], [3.08, 5.98, 38.16], [3.07, 9.0, 35.74], [1.53, 7.49, 35.82], [1.54, 7.49, 33.54], [3.07, 9.0, 33.54], [3.07, 9.03, 31.31], [1.54, 7.49, 31.35], [1.54, 7.48, 29.11], [3.07, 9.01, 29.14], [3.07, 9.03, 26.96], [1.54, 7.49, 26.89], [1.54, 4.47, 37.9], [3.08, 2.97, 38.16], [3.07, 5.98, 35.74], [1.53, 4.47, 35.82], [1.54, 4.47, 33.54], [3.07, 5.98, 33.54], [3.07, 5.98, 31.27], [1.54, 4.45, 31.29], [1.54, 4.44, 29.11], [3.07, 5.97, 29.07], [3.07, 5.93, 26.97], [1.54, 4.53, 26.09], [1.54, 1.46, 37.9], [3.08, 15.03, 38.16], [3.07, 2.96, 35.74], [1.53, 1.45, 35.82], [1.54, 1.45, 33.54], [3.07, 2.96, 33.54], [3.07, 2.92, 31.18], [1.54, 1.44, 31.24], [1.54, 1.45, 28.91], [3.07, 2.95, 28.85], [3.07, 2.94, 26.66], [1.54, 1.43, 26.55], [1.54, 13.53, 37.9], [3.08, 12.02, 38.16], [3.07, 15.03, 35.74], [1.53, 13.52, 35.82], [1.54, 13.52, 33.54], [3.07, 15.03, 33.54], [3.07, 15.02, 31.19], [1.54, 13.54, 31.28], [1.54, 13.5, 28.93], [3.07, 15.02, 28.84], [3.07, 15.0, 26.52], [1.54, 13.45, 26.69]], "largest_force_eV_per_A": 0.071}, "notes_on_the_results": {"known_limit": "Against measurements of liquid metals on crystals with a gap, this method's works of separation did worse than predicting no change. They are those of ideal, clean faces, and can be many times the measured ones, above all on diamond, SiC and nitrides. ", "warnings": ["Alone, the slab of SiC has states deep in its gap, as a face that isn't fully reconstructed does. Its bare levels, the dipole and the work may therefore be far from a real surface's, and so may the line-up where the crystals hardly bond."]}, "run_times": ["structure search with the learned potential PET-MAD and D3 (144 atoms): 473 s on 16 vCPUs (AMD EPYC).", "r²SCAN+rVV10 potentials and edges of a bulk crystal in our DFT code (12 atoms): 10 s on 16 vCPUs (AMD EPYC).", "HSE06 band edges of a bulk crystal in our DFT code (12 atoms): 13 s on 16 vCPUs (Intel Xeon).", "r²SCAN+rVV10 relaxation of a slab in our DFT code, 7 runs (60 to 144 atoms): 53 to 1,661 s each on 16 vCPUs (AMD EPYC, Intel Xeon).", "r²SCAN+rVV10 single point of a slab in our DFT code, 7 runs (60 to 144 atoms): 40 to 188 s each on 16 vCPUs (AMD EPYC)."]}